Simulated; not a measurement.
{"material": "amorphous Si₈₀Al₂₀ oxide", "family": "silicate, aluminate and oxynitride glasses", "design": {"Al": 20, "Mg": 0, "Sr": 0, "La": 0, "Y": 0, "Sc": 0, "Ta": 0, "Ti": 0, "nitrogen": 0}, "nominal_atomic_percent": {"Si": 27.59, "Al": 6.9, "O": 65.52}, "method": "One small cell of this glass, which a learned potential quenched from the melt. r²SCAN in the DFT code relaxed the atoms without spin, in a cell whose volume the potential had set, and HSE06 was run on the result. A gap lies between a cell's highest filled and lowest empty levels at Γ, so tail and defect states count. The formation energy is from the elements' crystals and O₂ and N₂ molecules, with no correction. The quench is many orders of magnitude faster than any real melt's, and the glass has no hydrogen or pores, so a deposited film may be denser or lighter. This composition may crystallise or unmix when it is really melted.", "check_against_measurements": "None of these values has been checked against measurements.", "atoms_in_the_cell": {"Al": 6, "O": 53, "Si": 22}, "shows_crystalline_order": false, "formation_energy_ev_per_atom": -2.932, "r2scan_gap_ev": 4.716, "hse06_gap_ev": 5.812, "relaxation": {"converged": true, "steps": 5, "energy_change_ev": -0.089, "largest_force_left_ev_per_angstrom": 0.054}, "structure_from_the_learned_potential": {"cubic_cell_side_angstrom": 10.623, "positions_angstrom": {"Al": [[8.733, 6.354, 7.793], [8.86, 2.405, 4.456], [2.578, 1.685, 2.143], [2.236, 3.903, 4.953], [7.489, 9.016, 1.973], [6.378, 2.354, 7.016]], "O": [[8.717, 4.237, 4.927], [10.222, 1.113, 0.89], [0.806, 3.523, 9.064], [0.718, 4.615, 4.477], [4.392, 5.482, 2.387], [9.394, 10.405, 7.268], [1.773, 0.225, 5.561], [6.873, 9.929, 6.332], [8.567, 2.264, 2.753], [6.514, 3.92, 6.455], [4.78, 3.878, 0.343], [4.687, 9.728, 7.749], [8.1, 10.563, 1.591], [7.384, 1.133, 8.209], [4.512, 9.716, 5.055], [3.884, 0.698, 1.649], [1.951, 2.66, 0.861], [7.913, 6.083, 9.28], [4.502, 7.215, 4.33], [4.177, 9.375, 10.372], [10.099, 9.726, 9.675], [10.455, 9.134, 5.157], [9.822, 6.675, 4.628], [6.287, 5.32, 4.251], [2.93, 8.894, 2.974], [1.041, 9.257, 7.537], [5.764, 9.423, 1.888], [6.257, 8.163, 9.206], [8.374, 8.544, 3.433], [2.314, 2.368, 3.892], [7.844, 7.852, 0.723], [9.533, 7.824, 7.923], [1.386, 0.364, 2.963], [5.869, 6.23, 0.323], [1.283, 0.968, 9.577], [1.823, 5.775, 8.3], [7.938, 2.132, 0.096], [10.451, 1.825, 4.741], [10.249, 5.128, 6.963], [5.799, 0.652, 10.458], [7.806, 6.177, 6.359], [3.757, 7.51, 8.549], [1.386, 9.715, 0.825], [2.348, 8.282, 5.436], [4.318, 4.889, 8.532], [3.291, 2.561, 9.201], [0.34, 8.377, 2.813], [1.827, 3.62, 6.626], [3.708, 4.72, 4.755], [5.179, 1.294, 6.414], [3.245, 5.981, 0.013], [5.931, 2.795, 8.899], [7.949, 1.675, 5.869]], "Si": [[3.611, 8.529, 4.427], [5.253, 10.32, 6.359], [1.23, 1.195, 4.418], [10.095, 5.225, 5.225], [6.818, 1.604, 9.719], [4.582, 5.441, 0.816], [1.243, 9.345, 5.951], [1.053, 4.455, 7.735], [4.907, 10.324, 0.883], [1.801, 2.469, 9.874], [1.508, 9.39, 2.385], [7.218, 4.972, 5.513], [3.258, 6.066, 8.989], [4.538, 3.538, 9.403], [10.154, 9.248, 8.143], [7.039, 7.09, 10.201], [4.737, 8.717, 9.001], [9.817, 8.179, 3.988], [8.689, 1.378, 1.406], [0.396, 0.06, 10.572], [4.707, 5.662, 3.962], [7.989, 0.33, 6.84]]}}, "structure_relaxed_by_dft": {"cubic_cell_side_angstrom": 10.623, "positions_angstrom": {"Al": [[8.719, 6.373, 7.804], [8.872, 2.4, 4.429], [2.591, 1.681, 2.13], [2.255, 3.902, 4.963], [7.488, 9.006, 1.977], [6.319, 2.356, 7.034]], "O": [[8.726, 4.238, 4.93], [10.209, 1.099, 0.884], [0.81, 3.529, 9.072], [0.733, 4.608, 4.495], [4.401, 5.481, 2.387], [9.385, 10.426, 7.279], [1.793, 0.23, 5.556], [6.873, 9.926, 6.341], [8.568, 2.284, 2.734], [6.517, 3.902, 6.43], [4.778, 3.882, 0.36], [4.679, 9.722, 7.746], [8.077, 10.572, 1.608], [7.362, 1.171, 8.169], [4.53, 9.708, 5.043], [3.898, 0.708, 1.62], [1.924, 2.661, 0.875], [7.913, 6.092, 9.283], [4.491, 7.21, 4.334], [4.156, 9.364, 10.366], [10.089, 9.704, 9.677], [10.453, 9.156, 5.17], [9.862, 6.691, 4.662], [6.3, 5.337, 4.251], [2.925, 8.895, 2.976], [1.044, 9.276, 7.54], [5.756, 9.395, 1.869], [6.266, 8.18, 9.224], [8.365, 8.541, 3.464], [2.322, 2.362, 3.899], [7.865, 7.849, 0.73], [9.533, 7.841, 7.872], [1.387, 0.374, 2.95], [5.855, 6.257, 0.314], [1.267, 0.967, 9.572], [1.821, 5.791, 8.313], [7.946, 2.119, 0.07], [10.46, 1.811, 4.729], [10.27, 5.13, 6.978], [5.828, 0.605, 10.437], [7.808, 6.17, 6.362], [3.779, 7.492, 8.541], [1.382, 9.713, 0.822], [2.35, 8.292, 5.444], [4.298, 4.877, 8.552], [3.27, 2.557, 9.234], [0.323, 8.397, 2.825], [1.878, 3.642, 6.649], [3.741, 4.699, 4.756], [5.149, 1.289, 6.394], [3.239, 5.964, 0.021], [5.882, 2.777, 8.895], [7.951, 1.651, 5.814]], "Si": [[3.607, 8.532, 4.426], [5.255, 10.307, 6.36], [1.238, 1.191, 4.405], [10.112, 5.225, 5.237], [6.807, 1.594, 9.706], [4.587, 5.45, 0.813], [1.249, 9.358, 5.951], [1.077, 4.46, 7.752], [4.908, 10.303, 0.867], [1.779, 2.467, 9.893], [1.502, 9.386, 2.387], [7.227, 4.97, 5.512], [3.256, 6.07, 9.01], [4.512, 3.538, 9.43], [10.153, 9.256, 8.131], [7.05, 7.101, 10.214], [4.746, 8.708, 9.004], [9.81, 8.187, 4.004], [8.674, 1.375, 1.399], [0.387, 0.05, 10.57], [4.72, 5.659, 3.956], [7.991, 0.351, 6.816]]}}, "run_times": ["a learned potential's quench at 7 K/ps in LAMMPS, 4 melts to a run, 4 runs (400 to 403 atoms): 3,027 to 3,171 s each on 4 vCPUs (Intel Xeon).", "a learned potential's quench of 6 small cells in LAMMPS (81 atoms): 223 s on 4 vCPUs (Intel Xeon).", "r²SCAN relaxation, 6 runs (79 to 81 atoms): 27 to 42 s each on 16 vCPUs (Intel Xeon).", "r²SCAN single point, 6 runs (79 to 81 atoms): 6 to 14 s each on 16 vCPUs (AMD EPYC, Intel Xeon).", "HSE06 single point, 6 runs (79 to 81 atoms): 13 to 36 s each on 16 vCPUs (AMD EPYC, Intel Xeon)."]}